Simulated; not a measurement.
{"property": "energy of slip along a plane", "host": "AlN", "host_structure": "zinc-blende", "slip": "slip by 1/2[1 -1 0] on (1 1 1), in the glide set", "series": ["The slip by 1/2[1 -1 0] on (1 1 1), in the glide set in zinc-blende crystals", "Slip in zinc-blende AlN"], "definition": "It's the generalised stacking-fault energy: the excess over the perfect crystal, for each unit of area, as the crystal above a plane slips on that below. Its highest value is the unstable fault energy, and isn't a dislocation's Peierls barrier. On the straight path the atoms and the cell relax only along the normal. Its second half mirrors its first. On the free path they also relax sideways, at right angles to the vector. No atom relaxes along the vector, and the plane keeps its smallest cell, so a lower route may exist.", "method": "r²SCAN, with plane waves and PAW, in a leaning periodic cell of 18 atoms with no vacuum, and one slip plane in its 23 Å. The learned potential PET-MAD mapped 121 shifts, up to 1.1 Å to either side of the straight path. Its lowest route gave the free path's starts. The plane waves faded out smoothly about a cutoff of 510 eV, with Gaussian smearing of 0.05 eV, and energies are taken to zero width. It was relaxed on 9×9×1 (generalised) k-points, and its energy is on 15×15×1 (generalised). The DFT code's search for lower electronic states ran on each final structure, and included magnetic ones. HSE06, PBEsol and LDA repeated the highest points as single points on r²SCAN's structures, at 480, 480 and 480 eV. The structures were scaled by 1.002 for PBEsol and 0.994 for LDA, which brings the pure host to that functional's own volume. HSE06 took the coarser mesh, and its energies add r²SCAN's change from that to the finer one. There is no spin–orbit coupling, and no vibration or temperature. Neighbours are listed out to 2.31 Å, or to 1.22 times the nearest one's distance if that is more.", "known_errors": "The energy of slip hasn't been checked against measurements. Cells half as long again moved six curves' tops by 0.3% on average. A search on a wider grid, with about four times the points, found no lower unbroken path for any of 20 curves drawn at random.", "geometry_r2SCAN": {"vector_in_the_printed_cells_ang": [1.545, -2.676, 0.0], "its_length_ang": 3.09, "gap_between_the_atomic_planes_ang": 0.631}, "straight_path": {"highest_energy_mJ_per_m2": {"r2SCAN": 8669, "HSE06": 8824, "PBEsol": 8109, "LDA": 8527}, "agreement": "The methods agree on the sign. They span 715, or 8% of their mean size.", "its_share_of_the_vector": 0.5, "steepest_slope_r2SCAN_GPa": 100.96, "curve_r2SCAN": {"share_of_the_vector": [0.083, 0.167, 0.25, 0.333, 0.417, 0.5], "energy_mJ_per_m2": [885, 3172, 5629, 7394, 8366, 8669], "restoring_stress_GPa": [67.12, 100.96, 84.43, 52.49, 23.98, 0.0], "expansion_along_the_normal_ang": [0.06, 0.21, 0.4, 0.55, 0.64, 0.66], "gap_on_the_mesh_eV": [3.5, 2.13, 0.95, 0.36, 0.19, 0.22], "shortest_distance_across_the_plane_ang": ["N–Al 1.71", "N–Al 1.62", "N–Al 1.60", "N–Al 1.60", "N–Al 1.61", "N–Al 1.62"]}, "at_the_highest_point_r2SCAN": {"on_the_coarser_mesh_mJ_per_m2": 8669, "nearest_inequivalent_atoms": [{"element": "N", "height_ang": -3.15, "neighbours_ang": "1 Al at 1.871, 3 Al at 1.900", "bader_charge_e": -2.48}, {"element": "Al", "height_ang": -2.5, "neighbours_ang": "1 N at 1.827, 3 N at 1.900", "bader_charge_e": 2.5}, {"element": "N", "height_ang": -0.67, "neighbours_ang": "1 Al at 1.616, 1 Al at 1.827", "bader_charge_e": -2.22}, {"element": "Al", "height_ang": 0.67, "neighbours_ang": "1 N at 1.616, 1 N at 1.869", "bader_charge_e": 2.22}, {"element": "N", "height_ang": 2.54, "neighbours_ang": "1 Al at 1.869, 3 Al at 1.894", "bader_charge_e": -2.53}, {"element": "Al", "height_ang": 3.18, "neighbours_ang": "1 N at 1.872, 3 N at 1.894", "bader_charge_e": 2.5}], "cell_ang": [[3.09, 0.0, 0.0], [1.545, 2.676, 0.0], [-0.773, 1.338, 23.373]], "atoms_ang": ["Al 1.545 0.892 0.442", "N 1.545 0.892 2.313", "Al 3.090 1.784 2.970", "N 3.090 1.784 4.841", "Al 1.545 2.676 5.498", "N 1.545 2.676 7.370", "Al 1.545 0.892 8.023", "N 1.545 0.892 9.850", "Al 2.318 3.122 11.197", "N 2.318 3.122 13.066", "Al 2.318 1.338 13.703", "N 2.318 1.338 15.575", "Al 0.773 2.230 16.231", "N 0.773 2.230 18.102", "Al 2.318 3.122 18.759", "N 2.318 3.122 20.630", "Al 2.318 1.338 21.287", "N 2.318 1.338 23.158"]}}, "free_path": {"highest_energy_mJ_per_m2": {"r2SCAN": 2288, "HSE06": 2281, "PBEsol": 2172, "LDA": 2295}, "agreement": "The methods agree on the sign. They span 123, or 5% of their mean size.", "its_share_of_the_vector": 0.25, "curve_r2SCAN": {"share_of_the_vector": [0.083, 0.167, 0.25, 0.333, 0.417, 0.5, 0.583, 0.667, 0.75, 0.833, 0.917], "energy_mJ_per_m2": [735, 1858, 2288, 1789, 601, -167, 601, 1789, 2288, 1858, 735], "restoring_stress_GPa": [46.7, 33.57, -1.34, -36.2, -48.93, 0.0, 48.93, 36.2, 1.33, -33.57, -46.7], "expansion_along_the_normal_ang": [0.05, 0.11, 0.14, 0.1, 0.0, -0.04, 0.0, 0.1, 0.14, 0.11, 0.05], "move_to_the_side_ang": [-0.09, -0.27, -0.46, -0.65, -0.81, -0.89, -0.81, -0.65, -0.46, -0.27, -0.09], "gap_on_the_mesh_eV": [3.49, 2.52, 2.19, 2.68, 3.64, 4.07, 3.64, 2.68, 2.19, 2.52, 3.49], "shortest_distance_across_the_plane_ang": ["N–Al 1.76", "N–Al 1.73", "N–Al 1.74", "N–Al 1.73", "N–Al 1.76", "N–Al 1.89", "N–Al 1.76", "N–Al 1.73", "N–Al 1.74", "N–Al 1.73", "N–Al 1.76"]}, "at_the_highest_point_r2SCAN": {"on_the_coarser_mesh_mJ_per_m2": 2288, "nearest_inequivalent_atoms": [{"element": "N", "height_ang": -2.9, "neighbours_ang": "1 Al at 1.884, 3 Al at 1.895", "bader_charge_e": -2.49}, {"element": "Al", "height_ang": -2.27, "neighbours_ang": "1 N at 1.863, 3 N at 1.895", "bader_charge_e": 2.5}, {"element": "N", "height_ang": -0.4, "neighbours_ang": "2 Al at 1.743, 1 Al at 1.863", "bader_charge_e": -2.47}, {"element": "Al", "height_ang": 0.4, "neighbours_ang": "2 N at 1.743, 1 N at 1.875", "bader_charge_e": 2.47}, {"element": "N", "height_ang": 2.28, "neighbours_ang": "1 Al at 1.875, 3 Al at 1.892", "bader_charge_e": -2.51}, {"element": "Al", "height_ang": 2.91, "neighbours_ang": "1 N at 1.884, 3 N at 1.892", "bader_charge_e": 2.5}], "cell_ang": [[3.09, 0.0, 0.0], [1.545, 2.676, 0.0], [-0.012, -0.899, 22.846]], "atoms_ang": ["Al 1.508 0.871 0.417", "N 1.508 0.871 2.301", "Al 3.053 1.763 2.942", "N 3.053 1.763 4.826", "Al 3.053 -0.021 5.467", "N 3.053 -0.021 7.351", "Al 1.507 0.870 7.988", "N 1.500 0.866 9.851", "Al 3.044 0.866 10.657", "N 3.039 0.863 12.532", "Al 1.493 1.754 13.162", "N 1.496 1.756 15.047", "Al 1.496 -0.029 15.688", "N 1.496 -0.028 17.572", "Al 3.041 0.864 18.213", "N 3.041 0.864 20.097", "Al 1.496 1.756 20.738", "N 1.496 1.756 22.622"]}}, "perfect_crystal_r2SCAN": {"space_group": "F-43m (216)", "unstrained_cell_to_which_the_indices_refer": {"a_ang": 4.37, "b_ang": 4.37, "c_ang": 4.37, "alpha": 90.0, "beta": 90.0, "gamma": 90.0}, "bulk_modulus_at_fixed_shape_and_sites_GPa": 210, "unstrained_gap_eV": 3.94, "atoms": [{"element": "Al", "neighbours_ang": "4 N at 1.892", "bader_charge_e": 2.49}, {"element": "N", "neighbours_ang": "4 Al at 1.892", "bader_charge_e": -2.49}]}, "run_times": ["r²SCAN relaxation of the perfect crystal, in the DFT code (2 atoms): 7 s on 8 vCPUs (AMD EPYC).", "a search of paths of slip on the learned potential PET-MAD (10 atoms): 22 s on 16 vCPUs (AMD EPYC).", "r²SCAN single points of the perfect crystal, in the DFT code (18 atoms): 13 s on 8 vCPUs (AMD EPYC).", "r²SCAN relaxations and single points along a slip, in the DFT code, 3 runs (18 atoms): 67 to 807 s each on 16 vCPUs (AMD EPYC, Intel Xeon).", "HSE06 single points on r²SCAN's structures, in the DFT code (18 atoms): 161 s on 16 vCPUs (Intel Xeon).", "PBEsol search for the perfect crystal's volume, in the DFT code (2 atoms): 5 s on 8 vCPUs (Intel Xeon).", "PBEsol single points on r²SCAN's structures, in the DFT code (18 atoms): 53 s on 16 vCPUs (AMD EPYC).", "LDA search for the perfect crystal's volume, in the DFT code (2 atoms): 5 s on 8 vCPUs (Intel Xeon).", "LDA single points on r²SCAN's structures, in the DFT code (18 atoms): 97 s on 16 vCPUs (Intel Xeon)."]}